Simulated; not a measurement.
{"series": "added HX (0.7 per nm², or 1/8 for each (1×1) cell of the unreconstructed face), on bare wurtzite ZnO(10-10)", "what_changes": "the halogen X", "about": "These values are gathered from the members' own records, and the series may have further members that aren't given here. A pair of members is compared in the methods that have both. The methods disagree on it if two put it in opposite orders, each by more than any stated margin, and it's otherwise too close to tell if one is within that margin. Signs are counted likewise. A percentage is null where the mean size is within the margin. Agreement between methods doesn't show that they're right.", "quantities": [{"quantity": "the mean energy of HX(g) → HX(surface, split or whole), in eV", "methods_and_checks": ["r²SCAN+rVV10, on the lowest structures that a search on learned potentials and DFT's relaxations found. A mean or a change counts from the starting surface. RPBE, rev-vdW-DF2 and HSE06 are single points on the r²SCAN+rVV10 structures and lattice, and of those only rev-vdW-DF2 has dispersion. The cell keeps the untreated lattice, so a modified layer can be strained. Energies have no zero-point, thermal or spin–orbit terms, and none is a barrier. These values haven't been checked against measurements."], "members": [{"member": "F", "note": "The added atoms lie on the surface, and break none of its back bonds. Still whole: 0 of the 1 HF.", "r²SCAN+rVV10": -1.54, "RPBE": -1.09, "rev-vdW-DF2": -1.32, "HSE06": -1.33}, {"member": "Cl", "note": "The added atoms lie on the surface, and break none of its back bonds. Still whole: 0 of the 1 HCl.", "r²SCAN+rVV10": -2.21, "RPBE": -1.63, "rev-vdW-DF2": -1.97, "HSE06": -1.99}, {"member": "Br", "note": "The added atoms lie on the surface, and break none of its back bonds. Still whole: 0 of the 1 HBr.", "r²SCAN+rVV10": -2.43, "RPBE": -1.82, "rev-vdW-DF2": -2.18, "HSE06": -2.2}], "agreement": {"margin": 0.03, "all methods": {"on_each_member's_sign": {"agree": 3, "disagree": 0}, "on_each_pair's_order": {"agree": 3, "disagree": 0}}, "RPBE against r²SCAN+rVV10": {"on_each_member's_sign": {"agree": 3, "disagree": 0}, "on_each_pair's_order": {"agree": 3, "disagree": 0}, "mean_difference": 0.547, "mean_absolute_difference_as_percent_of_the_mean_size": 26.5, "mean_absolute_difference_in_changes_between_members_as_percent_of_their_mean_size": 18.0}, "rev-vdW-DF2 against r²SCAN+rVV10": {"on_each_member's_sign": {"agree": 3, "disagree": 0}, "on_each_pair's_order": {"agree": 3, "disagree": 0}, "mean_difference": 0.237, "mean_absolute_difference_as_percent_of_the_mean_size": 11.5, "mean_absolute_difference_in_changes_between_members_as_percent_of_their_mean_size": 3.4}, "HSE06 against r²SCAN+rVV10": {"on_each_member's_sign": {"agree": 3, "disagree": 0}, "on_each_pair's_order": {"agree": 3, "disagree": 0}, "mean_difference": 0.22, "mean_absolute_difference_as_percent_of_the_mean_size": 10.7, "mean_absolute_difference_in_changes_between_members_as_percent_of_their_mean_size": 2.2}}}, {"quantity": "the rise of the vacuum level over the slab's inside, in eV", "methods_and_checks": ["r²SCAN+rVV10, on the lowest structures that a search on learned potentials and DFT's relaxations found. A mean or a change counts from the starting surface. RPBE, rev-vdW-DF2 and HSE06 are single points on the r²SCAN+rVV10 structures and lattice, and of those only rev-vdW-DF2 has dispersion. The cell keeps the untreated lattice, so a modified layer can be strained. Energies have no zero-point, thermal or spin–orbit terms, and none is a barrier. These values haven't been checked against measurements."], "members": [{"member": "F", "r²SCAN+rVV10": 0.04, "RPBE": 0.05, "rev-vdW-DF2": 0.04, "HSE06": 0.06}, {"member": "Cl", "r²SCAN+rVV10": 0.11, "RPBE": 0.13, "rev-vdW-DF2": 0.09, "HSE06": 0.14}, {"member": "Br", "r²SCAN+rVV10": 0.11, "RPBE": 0.12, "rev-vdW-DF2": 0.07, "HSE06": 0.14}], "agreement": {"margin": 0.03, "all methods": {"on_each_member's_sign": {"agree": 3, "disagree": 0}, "on_each_pair's_order": {"agree": 1, "disagree": 0, "too_close_to_tell": 2}}, "RPBE against r²SCAN+rVV10": {"on_each_member's_sign": {"agree": 3, "disagree": 0}, "on_each_pair's_order": {"agree": 2, "disagree": 0, "too_close_to_tell": 1}, "mean_difference": 0.0133, "mean_absolute_difference_as_percent_of_the_mean_size": 15.4, "mean_absolute_difference_in_changes_between_members_as_percent_of_their_mean_size": 14.3}, "rev-vdW-DF2 against r²SCAN+rVV10": {"on_each_member's_sign": {"agree": 3, "disagree": 0}, "on_each_pair's_order": {"agree": 1, "disagree": 0, "too_close_to_tell": 2}, "mean_difference": -0.02, "mean_absolute_difference_as_percent_of_the_mean_size": 23.1, "mean_absolute_difference_in_changes_between_members_as_percent_of_their_mean_size": 57.1}, "HSE06 against r²SCAN+rVV10": {"on_each_member's_sign": {"agree": 3, "disagree": 0}, "on_each_pair's_order": {"agree": 2, "disagree": 0, "too_close_to_tell": 1}, "mean_difference": 0.0267, "mean_absolute_difference_as_percent_of_the_mean_size": 30.8, "mean_absolute_difference_in_changes_between_members_as_percent_of_their_mean_size": 14.3}}}]}